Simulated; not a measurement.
{"series": "Diffusion of H as an interstitial along interfaces of IrAl (CsCl type)", "what_changes": "the liner or cap", "about": "These values are gathered from the members' own records, and the series may have further members that aren't given here. A pair of members is compared in the methods that have both. The methods disagree on it if two put it in opposite orders, each by more than any stated margin, and it's otherwise too close to tell if one is within that margin. Signs are counted likewise. A percentage is null where the mean size is within the margin. Agreement between methods doesn't show that they're right.", "quantities": [{"quantity": "migration barrier in the easiest direction, in eV", "methods_and_checks": ["r²SCAN forms and saddles in the DFT code, from a learned potential's search, with the other methods as single points on those structures, scaled to their own lattices. They're at 0 K, with one defect in a small periodic cell. Each migration barrier counts from the lowest state in its own cell, so an interface that binds the mover can have a higher one than the crystal and still carry more. A migration barrier leaves out the cost of forming the defect. Antisites weren't sought beside a guest, while one of the host's own defects stands for any small group that was found with that atom less or more. Guests weren't tried inside the liner or cap. This sort missed its lab check, of activation energies along wires' interfaces. Differences between liners or caps were off by 0.39 eV, or 128% of their measured size. Real liners and caps are often amorphous, and ours are crystals."], "members": [{"member": "coincidence interface of IrAl(110) with O-terminated α-quartz SiO2(0001)", "note": "The clean interface already has Ir on sites of the crystal's Al (1.3 to 1.4 Å from the plane). Sites here are named by their atoms in the clean cell. So a guest or vacancy in such an atom's place is really on the other sublattice, and its binding includes that antisite's removal, while the other element in its place restores the crystal's order.", "r²SCAN": 1.0, "PBEsol": 0.93, "RPBE": 0.84}, {"member": "coincidence interface of IrAl(110) with Ta-terminated WC-type TaN(0001)", "r²SCAN": 0.74, "PBEsol": 0.67, "RPBE": 0.65}], "agreement": {"margin": 0.05, "all methods": {"on_each_member's_sign": {"agree": 2, "disagree": 0}, "on_each_pair's_order": {"agree": 1, "disagree": 0}}, "PBEsol against r²SCAN": {"on_each_member's_sign": {"agree": 2, "disagree": 0}, "on_each_pair's_order": {"agree": 1, "disagree": 0}, "mean_difference": -0.07, "mean_absolute_difference_as_percent_of_the_mean_size": 8.0, "mean_absolute_difference_in_changes_between_members_as_percent_of_their_mean_size": 0.0}, "RPBE against r²SCAN": {"on_each_member's_sign": {"agree": 2, "disagree": 0}, "on_each_pair's_order": {"agree": 1, "disagree": 0}, "mean_difference": -0.125, "mean_absolute_difference_as_percent_of_the_mean_size": 14.4, "mean_absolute_difference_in_changes_between_members_as_percent_of_their_mean_size": 26.9}}}, {"quantity": "segregation energy of the lowest state, in eV (negative where it's bound)", "methods_and_checks": ["r²SCAN forms and saddles in the DFT code, from a learned potential's search, with the other methods as single points on those structures, scaled to their own lattices. They're at 0 K, with one defect in a small periodic cell. Each migration barrier counts from the lowest state in its own cell, so an interface that binds the mover can have a higher one than the crystal and still carry more. A migration barrier leaves out the cost of forming the defect. Antisites weren't sought beside a guest, while one of the host's own defects stands for any small group that was found with that atom less or more. Guests weren't tried inside the liner or cap. This sort missed its lab check, of activation energies along wires' interfaces. Differences between liners or caps were off by 0.39 eV, or 128% of their measured size. Real liners and caps are often amorphous, and ours are crystals."], "members": [{"member": "coincidence interface of IrAl(110) with O-terminated α-quartz SiO2(0001)", "note": "The clean interface already has Ir on sites of the crystal's Al (1.3 to 1.4 Å from the plane). Sites here are named by their atoms in the clean cell. So a guest or vacancy in such an atom's place is really on the other sublattice, and its binding includes that antisite's removal, while the other element in its place restores the crystal's order.", "r²SCAN": -2.72, "PBEsol": -2.48, "RPBE": -2.37}, {"member": "coincidence interface of IrAl(110) with Ta-terminated WC-type TaN(0001)", "r²SCAN": -1.64, "PBEsol": -1.51, "RPBE": -1.42}], "agreement": {"margin": 0.05, "all methods": {"on_each_member's_sign": {"agree": 2, "disagree": 0}, "on_each_pair's_order": {"agree": 1, "disagree": 0}}, "PBEsol against r²SCAN": {"on_each_member's_sign": {"agree": 2, "disagree": 0}, "on_each_pair's_order": {"agree": 1, "disagree": 0}, "mean_difference": 0.185, "mean_absolute_difference_as_percent_of_the_mean_size": 8.5, "mean_absolute_difference_in_changes_between_members_as_percent_of_their_mean_size": 10.2}, "RPBE against r²SCAN": {"on_each_member's_sign": {"agree": 2, "disagree": 0}, "on_each_pair's_order": {"agree": 1, "disagree": 0}, "mean_difference": 0.285, "mean_absolute_difference_as_percent_of_the_mean_size": 13.1, "mean_absolute_difference_in_changes_between_members_as_percent_of_their_mean_size": 12.0}}}, {"quantity": "migration barrier in the easiest direction less the perfect crystal's, in eV", "methods_and_checks": ["r²SCAN forms and saddles in the DFT code, from a learned potential's search, with the other methods as single points on those structures, scaled to their own lattices. They're at 0 K, with one defect in a small periodic cell. Each migration barrier counts from the lowest state in its own cell, so an interface that binds the mover can have a higher one than the crystal and still carry more. A migration barrier leaves out the cost of forming the defect. Antisites weren't sought beside a guest, while one of the host's own defects stands for any small group that was found with that atom less or more. Guests weren't tried inside the liner or cap. This sort missed its lab check, of activation energies along wires' interfaces. Differences between liners or caps were off by 0.39 eV, or 128% of their measured size. Real liners and caps are often amorphous, and ours are crystals."], "members": [{"member": "coincidence interface of IrAl(110) with O-terminated α-quartz SiO2(0001)", "note": "The clean interface already has Ir on sites of the crystal's Al (1.3 to 1.4 Å from the plane). Sites here are named by their atoms in the clean cell. So a guest or vacancy in such an atom's place is really on the other sublattice, and its binding includes that antisite's removal, while the other element in its place restores the crystal's order.", "r²SCAN": 0.43, "PBEsol": 0.38, "RPBE": 0.29}, {"member": "coincidence interface of IrAl(110) with Ta-terminated WC-type TaN(0001)", "r²SCAN": 0.18, "PBEsol": 0.11, "RPBE": 0.09}], "agreement": {"margin": 0.05, "all methods": {"on_each_member's_sign": {"agree": 2, "disagree": 0}, "on_each_pair's_order": {"agree": 1, "disagree": 0}}, "PBEsol against r²SCAN": {"on_each_member's_sign": {"agree": 2, "disagree": 0}, "on_each_pair's_order": {"agree": 1, "disagree": 0}, "mean_difference": -0.06, "mean_absolute_difference_as_percent_of_the_mean_size": 19.7, "mean_absolute_difference_in_changes_between_members_as_percent_of_their_mean_size": 8.0}, "RPBE against r²SCAN": {"on_each_member's_sign": {"agree": 2, "disagree": 0}, "on_each_pair's_order": {"agree": 1, "disagree": 0}, "mean_difference": -0.115, "mean_absolute_difference_as_percent_of_the_mean_size": 37.7, "mean_absolute_difference_in_changes_between_members_as_percent_of_their_mean_size": 20.0}}}, {"quantity": "activation energy of that mover's dilute flux in the easiest direction less the perfect crystal's, in eV (with the segregation energy counted)", "methods_and_checks": ["r²SCAN forms and saddles in the DFT code, from a learned potential's search, with the other methods as single points on those structures, scaled to their own lattices. They're at 0 K, with one defect in a small periodic cell. Each migration barrier counts from the lowest state in its own cell, so an interface that binds the mover can have a higher one than the crystal and still carry more. A migration barrier leaves out the cost of forming the defect. Antisites weren't sought beside a guest, while one of the host's own defects stands for any small group that was found with that atom less or more. Guests weren't tried inside the liner or cap. This sort missed its lab check, of activation energies along wires' interfaces. Differences between liners or caps were off by 0.39 eV, or 128% of their measured size. Real liners and caps are often amorphous, and ours are crystals."], "members": [{"member": "coincidence interface of IrAl(110) with O-terminated α-quartz SiO2(0001)", "note": "The clean interface already has Ir on sites of the crystal's Al (1.3 to 1.4 Å from the plane). Sites here are named by their atoms in the clean cell. So a guest or vacancy in such an atom's place is really on the other sublattice, and its binding includes that antisite's removal, while the other element in its place restores the crystal's order.", "r²SCAN": -2.29, "PBEsol": -2.11, "RPBE": -2.08}, {"member": "coincidence interface of IrAl(110) with Ta-terminated WC-type TaN(0001)", "r²SCAN": -1.46, "PBEsol": -1.4, "RPBE": -1.33}], "agreement": {"margin": 0.05, "all methods": {"on_each_member's_sign": {"agree": 2, "disagree": 0}, "on_each_pair's_order": {"agree": 1, "disagree": 0}}, "PBEsol against r²SCAN": {"on_each_member's_sign": {"agree": 2, "disagree": 0}, "on_each_pair's_order": {"agree": 1, "disagree": 0}, "mean_difference": 0.12, "mean_absolute_difference_as_percent_of_the_mean_size": 6.4, "mean_absolute_difference_in_changes_between_members_as_percent_of_their_mean_size": 14.5}, "RPBE against r²SCAN": {"on_each_member's_sign": {"agree": 2, "disagree": 0}, "on_each_pair's_order": {"agree": 1, "disagree": 0}, "mean_difference": 0.17, "mean_absolute_difference_as_percent_of_the_mean_size": 9.1, "mean_absolute_difference_in_changes_between_members_as_percent_of_their_mean_size": 9.6}}}]}